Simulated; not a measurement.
{"series": "Defects on a site of Ga in zinc-blende GaAs, at the charge -1", "what_changes": "the guest", "about": "These values are gathered from the members' own records, and the series may have further members that aren't given here. A pair of members is compared in the methods that have both. The methods disagree on it if two put it in opposite orders, each by more than any stated margin, and it's otherwise too close to tell if one is within that margin. Signs are counted likewise. A percentage is null where the mean size is within the margin. Agreement between methods doesn't show that they're right.", "quantities": [{"quantity": "the relaxation volume with the Fermi level tied to the valence band's edge, in Å³", "methods_and_checks": ["Plane-wave PAW DFT, from supercells' stresses, with each method on its own lattice. Against measurements, and as a share of their mean size, HSE06 missed the volumes of 12 dopants in Si, Ge, GaAs and diamond by 20% on average, the pressure shifts of 16 levels in Si, Ge, GaAs and InP by 19%, and the traceless dipoles of 6 defects in Si and diamond by 26%, with every clear sign right. Most of those levels' shifts are largely the band's own. No other host was checked, and so no oxide or nitride."], "members": [{"member": "Ag on a site of Ga", "HSE06": 5.9, "DD-r²SCAN": 5.7, "r²SCAN": 5.5}, {"member": "Au on a site of Ga", "HSE06": 4.1, "DD-r²SCAN": 4.2, "r²SCAN": 4.3}, {"member": "Be on a site of Ga", "HSE06": -13.3, "DD-r²SCAN": -12.4, "r²SCAN": -12.8}, {"member": "Ca on a site of Ga", "HSE06": 21.5, "DD-r²SCAN": 21.4, "r²SCAN": 21.3}, {"member": "Cd on a site of Ga", "HSE06": 9.6, "DD-r²SCAN": 9.6, "r²SCAN": 9.4}, {"member": "Co on a site of Ga", "HSE06": -2.2, "DD-r²SCAN": -3.2, "r²SCAN": -4.7}, {"member": "Cr on a site of Ga", "HSE06": 3.8, "DD-r²SCAN": 3.5, "r²SCAN": 2.7}, {"member": "Cu on a site of Ga", "HSE06": -4.6, "DD-r²SCAN": -4.9, "r²SCAN": -5.4}, {"member": "Fe on a site of Ga", "HSE06": 0.9, "DD-r²SCAN": 0.0, "r²SCAN": -1.2}, {"member": "Hg on a site of Ga", "HSE06": 9.6, "DD-r²SCAN": 9.6, "r²SCAN": 9.7}, {"member": "Ir on a site of Ga", "HSE06": -1.1, "DD-r²SCAN": -0.7, "r²SCAN": -0.6}, {"member": "Mg on a site of Ga", "HSE06": 7.0, "DD-r²SCAN": 7.1, "r²SCAN": 6.9}, {"member": "Mn on a site of Ga", "HSE06": 4.8, "DD-r²SCAN": 4.4, "r²SCAN": 3.4}, {"member": "Mo on a site of Ga", "HSE06": 2.0, "DD-r²SCAN": 2.6, "r²SCAN": 2.4}, {"member": "Na on a site of Ga", "HSE06": 13.2, "DD-r²SCAN": 13.1, "r²SCAN": 12.9}, {"member": "Ni on a site of Ga", "HSE06": -3.9, "DD-r²SCAN": -4.7, "r²SCAN": -6.2}, {"member": "Os on a site of Ga", "HSE06": -1.5, "DD-r²SCAN": -0.9, "r²SCAN": -0.6}, {"member": "Pd on a site of Ga", "HSE06": -0.1, "DD-r²SCAN": 0.4, "r²SCAN": 0.3}, {"member": "Pt on a site of Ga", "HSE06": -0.6, "DD-r²SCAN": -0.2, "r²SCAN": 0.0}, {"member": "Rh on a site of Ga", "HSE06": -0.8, "DD-r²SCAN": -0.3, "r²SCAN": -0.7}, {"member": "Ru on a site of Ga", "HSE06": -1.8, "DD-r²SCAN": -1.2, "r²SCAN": -1.3}, {"member": "Ti on a site of Ga", "HSE06": 8.1, "DD-r²SCAN": 8.0, "r²SCAN": 7.1}, {"member": "W on a site of Ga", "HSE06": 2.6, "DD-r²SCAN": 3.1, "r²SCAN": 2.9}, {"member": "Zn on a site of Ga", "HSE06": -0.5, "DD-r²SCAN": -0.9, "r²SCAN": -1.3}, {"member": "a vacancy of Ga", "HSE06": -11.7, "DD-r²SCAN": -11.5, "r²SCAN": -13.6}, {"member": "vanadium on a site of Ga", "HSE06": 4.7, "DD-r²SCAN": 4.7, "r²SCAN": 3.9}], "agreement": {"margin": 0.7, "all methods": {"on_each_member's_sign": {"agree": 19, "disagree": 1, "too_close_to_tell": 6}, "on_each_pair's_order": {"agree": 285, "disagree": 3, "too_close_to_tell": 37}}, "DD-r²SCAN against HSE06": {"on_each_member's_sign": {"agree": 20, "disagree": 0, "too_close_to_tell": 6}, "on_each_pair's_order": {"agree": 295, "disagree": 0, "too_close_to_tell": 30}, "mean_difference": 0.0308, "mean_absolute_difference_as_percent_of_the_mean_size": 7.1, "mean_absolute_difference_in_changes_between_members_as_percent_of_their_mean_size": 7.1}, "r²SCAN against HSE06": {"on_each_member's_sign": {"agree": 19, "disagree": 1, "too_close_to_tell": 6}, "on_each_pair's_order": {"agree": 285, "disagree": 3, "too_close_to_tell": 37}, "mean_difference": -0.438, "mean_absolute_difference_as_percent_of_the_mean_size": 14.6, "mean_absolute_difference_in_changes_between_members_as_percent_of_their_mean_size": 13.8}}}]}